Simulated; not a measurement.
{"series": "Paramagnetic pairs with an interstitial H in crystalline InGaZnO₄, with Ga and Zn ordered in rows, at the charge -1", "what_changes": "its partner (a small v is a vacancy)", "about": "These values are gathered from the members' own records, and the series may have further members that aren't given here. A pair of members is compared in the methods that have both. The methods disagree on it if two put it in opposite orders, each by more than any stated margin, and it's otherwise too close to tell if one is within that margin. Signs are counted likewise. A percentage is null where the mean size is within the margin. Agreement between methods doesn't show that they're right.", "quantities": [{"quantity": "the principal hyperfine coupling of ⁶⁹Ga, for the shell and along the axis where it's largest in HSE06, in MHz", "methods_and_checks": ["These are calculated by DFT in VASP, in HSE06, a dielectric-dependent PBE0, r²SCAN and PBEsol, all at HSE06's static structure, with no spin–orbit coupling. Even in the hybrids, a small isotropic part can be off by tens of per cent or more for that reason, as each record's tests on radicals show. Each cell has one k-point. For the same spin density a coupling goes as 1/S. Against measured couplings, HSE06's median error in size was 7% for nuclei other than transition-metal guests' own, which passed our check, and 39% for those, which missed it: d³ and d⁵ ions were too small, and the d⁷ and d⁸ ions of Co, Ni and Cu too large."], "members": [{"member": "v_Ga, S = 1/2", "note": "never the lowest charge", "HSE06": -92.2, "DD-PBE0": -91.4, "r²SCAN": -85.7, "PBEsol": -69.0}, {"member": "v_In, S = 1/2", "note": "on site 2 of In's 2 kinds (6 O at a mean 2.19 Å in the crystal)", "HSE06": -3.4, "DD-PBE0": -3.35, "r²SCAN": -7.44, "PBEsol": -9.17}], "agreement": {"margin": 1.0, "all methods": {"on_each_member's_sign": {"agree": 2, "disagree": 0}, "on_each_pair's_order": {"agree": 1, "disagree": 0}}, "DD-PBE0 against HSE06": {"on_each_member's_sign": {"agree": 2, "disagree": 0}, "on_each_pair's_order": {"agree": 1, "disagree": 0}, "mean_difference": 0.425, "mean_absolute_difference_as_percent_of_the_mean_size": 0.9, "mean_absolute_difference_in_changes_between_members_as_percent_of_their_mean_size": 0.8}, "r²SCAN against HSE06": {"on_each_member's_sign": {"agree": 2, "disagree": 0}, "on_each_pair's_order": {"agree": 1, "disagree": 0}, "mean_difference": 1.23, "mean_absolute_difference_as_percent_of_the_mean_size": 11.0, "mean_absolute_difference_in_changes_between_members_as_percent_of_their_mean_size": 11.9}, "PBEsol against HSE06": {"on_each_member's_sign": {"agree": 2, "disagree": 0}, "on_each_pair's_order": {"agree": 1, "disagree": 0}, "mean_difference": 8.72, "mean_absolute_difference_as_percent_of_the_mean_size": 30.3, "mean_absolute_difference_in_changes_between_members_as_percent_of_their_mean_size": 32.6}}}, {"quantity": "the principal hyperfine coupling of ¹¹⁵In, for the shell and along the axis where it's largest in HSE06, in MHz", "methods_and_checks": ["These are calculated by DFT in VASP, in HSE06, a dielectric-dependent PBE0, r²SCAN and PBEsol, all at HSE06's static structure, with no spin–orbit coupling. Even in the hybrids, a small isotropic part can be off by tens of per cent or more for that reason, as each record's tests on radicals show. Each cell has one k-point. For the same spin density a coupling goes as 1/S. Against measured couplings, HSE06's median error in size was 7% for nuclei other than transition-metal guests' own, which passed our check, and 39% for those, which missed it: d³ and d⁵ ions were too small, and the d⁷ and d⁸ ions of Co, Ni and Cu too large."], "members": [{"member": "v_Ga, S = 1/2", "note": "never the lowest charge", "HSE06": -12.8, "DD-PBE0": -12.4, "r²SCAN": -21.3, "PBEsol": -17.7}, {"member": "v_In, S = 1/2", "note": "on site 2 of In's 2 kinds (6 O at a mean 2.19 Å in the crystal)", "HSE06": -81.7, "DD-PBE0": -80.1, "r²SCAN": -83.9, "PBEsol": -87.3}], "agreement": {"margin": 1.0, "all methods": {"on_each_member's_sign": {"agree": 2, "disagree": 0}, "on_each_pair's_order": {"agree": 1, "disagree": 0}}, "DD-PBE0 against HSE06": {"on_each_member's_sign": {"agree": 2, "disagree": 0}, "on_each_pair's_order": {"agree": 1, "disagree": 0}, "mean_difference": 1.0, "mean_absolute_difference_as_percent_of_the_mean_size": 2.1, "mean_absolute_difference_in_changes_between_members_as_percent_of_their_mean_size": 1.7}, "r²SCAN against HSE06": {"on_each_member's_sign": {"agree": 2, "disagree": 0}, "on_each_pair's_order": {"agree": 1, "disagree": 0}, "mean_difference": -5.35, "mean_absolute_difference_as_percent_of_the_mean_size": 11.3, "mean_absolute_difference_in_changes_between_members_as_percent_of_their_mean_size": 9.1}, "PBEsol against HSE06": {"on_each_member's_sign": {"agree": 2, "disagree": 0}, "on_each_pair's_order": {"agree": 1, "disagree": 0}, "mean_difference": -5.25, "mean_absolute_difference_as_percent_of_the_mean_size": 11.1, "mean_absolute_difference_in_changes_between_members_as_percent_of_their_mean_size": 1.0}}}, {"quantity": "the principal hyperfine coupling of ¹⁷O, for the shell and along the axis where it's largest in HSE06, in MHz", "methods_and_checks": ["These are calculated by DFT in VASP, in HSE06, a dielectric-dependent PBE0, r²SCAN and PBEsol, all at HSE06's static structure, with no spin–orbit coupling. Even in the hybrids, a small isotropic part can be off by tens of per cent or more for that reason, as each record's tests on radicals show. Each cell has one k-point. For the same spin density a coupling goes as 1/S. Against measured couplings, HSE06's median error in size was 7% for nuclei other than transition-metal guests' own, which passed our check, and 39% for those, which missed it: d³ and d⁵ ions were too small, and the d⁷ and d⁸ ions of Co, Ni and Cu too large."], "members": [{"member": "v_Ga, S = 1/2", "note": "never the lowest charge", "HSE06": -287.0, "DD-PBE0": -287.0, "r²SCAN": -281.0, "PBEsol": -162.0}, {"member": "v_In, S = 1/2", "note": "on site 2 of In's 2 kinds (6 O at a mean 2.19 Å in the crystal)", "HSE06": -315.0, "DD-PBE0": -315.0, "r²SCAN": -324.0, "PBEsol": -182.0}], "agreement": {"margin": 1.0, "all methods": {"on_each_member's_sign": {"agree": 2, "disagree": 0}, "on_each_pair's_order": {"agree": 1, "disagree": 0}}, "DD-PBE0 against HSE06": {"on_each_member's_sign": {"agree": 2, "disagree": 0}, "on_each_pair's_order": {"agree": 1, "disagree": 0}, "mean_difference": 0.0, "mean_absolute_difference_as_percent_of_the_mean_size": 0.0, "mean_absolute_difference_in_changes_between_members_as_percent_of_their_mean_size": 0.0}, "r²SCAN against HSE06": {"on_each_member's_sign": {"agree": 2, "disagree": 0}, "on_each_pair's_order": {"agree": 1, "disagree": 0}, "mean_difference": -1.5, "mean_absolute_difference_as_percent_of_the_mean_size": 2.5, "mean_absolute_difference_in_changes_between_members_as_percent_of_their_mean_size": 53.6}, "PBEsol against HSE06": {"on_each_member's_sign": {"agree": 2, "disagree": 0}, "on_each_pair's_order": {"agree": 1, "disagree": 0}, "mean_difference": 129.0, "mean_absolute_difference_as_percent_of_the_mean_size": 42.9, "mean_absolute_difference_in_changes_between_members_as_percent_of_their_mean_size": 28.6}}}, {"quantity": "the principal hyperfine coupling of ⁶⁷Zn, for the shell and along the axis where it's largest in HSE06, in MHz", "methods_and_checks": ["These are calculated by DFT in VASP, in HSE06, a dielectric-dependent PBE0, r²SCAN and PBEsol, all at HSE06's static structure, with no spin–orbit coupling. Even in the hybrids, a small isotropic part can be off by tens of per cent or more for that reason, as each record's tests on radicals show. Each cell has one k-point. For the same spin density a coupling goes as 1/S. Against measured couplings, HSE06's median error in size was 7% for nuclei other than transition-metal guests' own, which passed our check, and 39% for those, which missed it: d³ and d⁵ ions were too small, and the d⁷ and d⁸ ions of Co, Ni and Cu too large."], "members": [{"member": "v_Ga, S = 1/2", "note": "never the lowest charge. The a of Zn is rough here, as it leaves out the core's polarisation. VASP's term for that is 16% of it in PBEsol.", "HSE06": -34.1, "DD-PBE0": -34.0, "r²SCAN": -41.1}, {"member": "v_In, S = 1/2", "note": "on site 2 of In's 2 kinds (6 O at a mean 2.19 Å in the crystal)", "HSE06": -19.8, "DD-PBE0": -19.7, "r²SCAN": -32.9, "PBEsol": -33.1}]}]}